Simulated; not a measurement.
{"series": "Defects on a site of Zn in zinc-blende ZnSe, at the charge 0", "what_changes": "the guest", "about": "These values are gathered from the members' own records, and the series may have further members that aren't given here. A pair of members is compared in the methods that have both. The methods disagree on it if two put it in opposite orders, each by more than any stated margin, and it's otherwise too close to tell if one is within that margin. Signs are counted likewise. A percentage is null where the mean size is within the margin. Agreement between methods doesn't show that they're right.", "quantities": [{"quantity": "the relaxation volume, in Å³", "methods_and_checks": ["Plane-wave PAW DFT, from supercells' stresses, with each method on its own lattice. Against measurements, and as a share of their mean size, HSE06 missed the volumes of 12 dopants in Si, Ge, GaAs and diamond by 20% on average, the pressure shifts of 16 levels in Si, Ge, GaAs and InP by 19%, and the traceless dipoles of 6 defects in Si and diamond by 26%, with every clear sign right. Most of those levels' shifts are largely the band's own. No other host was checked, and so no oxide or nitride."], "members": [{"member": "Ag on a site of Zn", "HSE06": 6.6, "DD-r²SCAN": 6.6, "r²SCAN": 6.6}, {"member": "Au on a site of Zn", "HSE06": 5.3, "DD-r²SCAN": 5.4, "r²SCAN": 5.7}, {"member": "Co on a site of Zn", "HSE06": -1.0, "DD-r²SCAN": -0.7, "r²SCAN": -2.2}, {"member": "Cr on a site of Zn", "HSE06": 4.7, "DD-r²SCAN": 5.1, "r²SCAN": 4.1}, {"member": "Cu on a site of Zn", "HSE06": -3.3, "DD-r²SCAN": -3.2, "r²SCAN": -4.2}, {"member": "Fe on a site of Zn", "HSE06": 1.8, "DD-r²SCAN": 2.1, "r²SCAN": 0.7}, {"member": "Ge on a site of Zn", "HSE06": 15.7, "DD-r²SCAN": 15.7, "r²SCAN": 15.7}, {"member": "Mn on a site of Zn", "HSE06": 5.5, "DD-r²SCAN": 5.8, "r²SCAN": 4.9}, {"member": "Ni on a site of Zn", "HSE06": -2.1, "DD-r²SCAN": -1.7, "r²SCAN": -3.3}, {"member": "Pb on a site of Zn", "HSE06": 26.6, "DD-r²SCAN": 26.4, "r²SCAN": 26.6}, {"member": "Se on a site of Zn", "HSE06": 14.5, "DD-r²SCAN": 14.6, "r²SCAN": 14.9}, {"member": "Sn on a site of Zn", "HSE06": 24.7, "DD-r²SCAN": 24.5, "r²SCAN": 24.7}, {"member": "Ti on a site of Zn", "HSE06": 8.7, "DD-r²SCAN": 9.2, "r²SCAN": 8.5}, {"member": "a vacancy of Zn", "HSE06": 1.4, "DD-r²SCAN": 0.3, "r²SCAN": -0.4, "HSEsol": -1.2}], "agreement": {"margin": 0.7, "all methods": {"on_each_member's_sign": {"agree": 11, "disagree": 1, "too_close_to_tell": 2}, "on_each_pair's_order": {"agree": 87, "disagree": 0, "too_close_to_tell": 4}}, "DD-r²SCAN against HSE06": {"on_each_member's_sign": {"agree": 12, "disagree": 0, "too_close_to_tell": 2}, "on_each_pair's_order": {"agree": 87, "disagree": 0, "too_close_to_tell": 4}, "mean_difference": 0.0714, "mean_absolute_difference_as_percent_of_the_mean_size": 3.3, "mean_absolute_difference_in_changes_between_members_as_percent_of_their_mean_size": 3.8}, "r²SCAN against HSE06": {"on_each_member's_sign": {"agree": 12, "disagree": 0, "too_close_to_tell": 2}, "on_each_pair's_order": {"agree": 88, "disagree": 0, "too_close_to_tell": 3}, "mean_difference": -0.486, "mean_absolute_difference_as_percent_of_the_mean_size": 6.9, "mean_absolute_difference_in_changes_between_members_as_percent_of_their_mean_size": 7.4}}}]}